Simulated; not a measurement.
{"series": "Wet etching by OH⁻, with 2 further water molecules: Si–NH₂, with NH₂ or OH on the centre", "what_changes": "the number of OH groups on the centre", "about": "These values are gathered from the members' own records, and the series may have further members that aren't given here. A pair of members is compared in the methods that have both. The methods disagree on it if two put it in opposite orders, each by more than any stated margin, and it's otherwise too close to tell if one is within that margin. Signs are counted likewise. A percentage is null where the mean size is within the margin. Agreement between methods doesn't show that they're right.", "quantities": [{"quantity": "the free-energy barrier at 25 °C, in kJ/mol, as the largest rise from the separate reactants, their complex or an intermediate", "methods_and_checks": ["Each cluster is a free molecule, whose name gives the bond that breaks after a dash, or as atoms 1 and 2 of its SMILES, and one step's rate isn't a film's etch rate. The functionals' values are def2-TZVPD single points by PySCF 2.15.1, in SMD water unless another continuum is named, on B3LYP-D4's structures, which a learned potential proposed, and with B3LYP-D4's vibrations. Any CCSD(T) is Psi4 1.11's DLPNO, with MP2's correction to the basis limit and ωB97M-V's solvation. The separate reactants are the cluster alone, and the etchant with its waters, each at 1 mol/L but for water, which is pure. Every method's barrier is along the path whose top is the lowest found by ωB97M-V, though it may start from a minimum beside that path, and every method's highest free energy is on that same path, which needn't be the lowest by the other methods. These calculations missed their check against measurements. ωB97M-V's barriers are 13 kJ/mol (17%) off on average for molecules in water, and order 49 of 53 clearly different pairs rightly, but its differences are about as far off as the measured ones are large. Against films' etch rates it's 27 kJ/mol (30%) off for Si, Ge and their compounds, and 44 (54%) too low for metals' oxides. It orders only 24 of 35 clear pairs of films rightly, and wrongly makes nitride faster than silica in dilute HF, and Ge slower than Si in H₂O₂.", "Water's own path also runs in such a bath, so a barrier above water's doesn't mean that this etchant slows the step."], "members": [{"member": "Si(NH₂)₃–NH₂", "note": "Associative.", "ωB97M-V": 71.3, "PBE0-D3(BJ)": 74.8, "r²SCAN-D4": 68.4, "LC-ωPBE-D3(BJ)": 79.0, "CCSD(T)": 73.7, "ωB97M-V in C-PCM": 68.8}, {"member": "Si(OH)₃–NH₂", "note": "Associative.", "ωB97M-V": 44.3, "PBE0-D3(BJ)": 51.2, "r²SCAN-D4": 46.0, "LC-ωPBE-D3(BJ)": 45.9, "CCSD(T)": 48.2, "ωB97M-V in C-PCM": 36.4}], "agreement": {"margin": 4.0, "all methods": {"on_each_member's_sign": {"agree": 2, "disagree": 0}, "on_each_pair's_order": {"agree": 1, "disagree": 0}}, "PBE0-D3(BJ) against ωB97M-V": {"on_each_member's_sign": {"agree": 2, "disagree": 0}, "on_each_pair's_order": {"agree": 1, "disagree": 0}, "mean_difference": 5.2, "mean_absolute_difference_as_percent_of_the_mean_size": 9.0, "mean_absolute_difference_in_changes_between_members_as_percent_of_their_mean_size": 12.6}, "r²SCAN-D4 against ωB97M-V": {"on_each_member's_sign": {"agree": 2, "disagree": 0}, "on_each_pair's_order": {"agree": 1, "disagree": 0}, "mean_difference": -0.6, "mean_absolute_difference_as_percent_of_the_mean_size": 4.0, "mean_absolute_difference_in_changes_between_members_as_percent_of_their_mean_size": 17.0}, "LC-ωPBE-D3(BJ) against ωB97M-V": {"on_each_member's_sign": {"agree": 2, "disagree": 0}, "on_each_pair's_order": {"agree": 1, "disagree": 0}, "mean_difference": 4.65, "mean_absolute_difference_as_percent_of_the_mean_size": 8.0, "mean_absolute_difference_in_changes_between_members_as_percent_of_their_mean_size": 22.6}, "CCSD(T) against ωB97M-V": {"on_each_member's_sign": {"agree": 2, "disagree": 0}, "on_each_pair's_order": {"agree": 1, "disagree": 0}, "mean_difference": 3.15, "mean_absolute_difference_as_percent_of_the_mean_size": 5.4, "mean_absolute_difference_in_changes_between_members_as_percent_of_their_mean_size": 5.6}, "ωB97M-V in C-PCM against ωB97M-V": {"on_each_member's_sign": {"agree": 2, "disagree": 0}, "on_each_pair's_order": {"agree": 1, "disagree": 0}, "mean_difference": -5.2, "mean_absolute_difference_as_percent_of_the_mean_size": 9.0, "mean_absolute_difference_in_changes_between_members_as_percent_of_their_mean_size": 20.0}}}, {"quantity": "the path's highest free energy above the separate reactants at 25 °C, in kJ/mol", "methods_and_checks": ["Each cluster is a free molecule, whose name gives the bond that breaks after a dash, or as atoms 1 and 2 of its SMILES, and one step's rate isn't a film's etch rate. The functionals' values are def2-TZVPD single points by PySCF 2.15.1, in SMD water unless another continuum is named, on B3LYP-D4's structures, which a learned potential proposed, and with B3LYP-D4's vibrations. Any CCSD(T) is Psi4 1.11's DLPNO, with MP2's correction to the basis limit and ωB97M-V's solvation. The separate reactants are the cluster alone, and the etchant with its waters, each at 1 mol/L but for water, which is pure. Every method's barrier is along the path whose top is the lowest found by ωB97M-V, though it may start from a minimum beside that path, and every method's highest free energy is on that same path, which needn't be the lowest by the other methods. These calculations missed their check against measurements. ωB97M-V's barriers are 13 kJ/mol (17%) off on average for molecules in water, and order 49 of 53 clearly different pairs rightly, but its differences are about as far off as the measured ones are large. Against films' etch rates it's 27 kJ/mol (30%) off for Si, Ge and their compounds, and 44 (54%) too low for metals' oxides. It orders only 24 of 35 clear pairs of films rightly, and wrongly makes nitride faster than silica in dilute HF, and Ge slower than Si in H₂O₂.", "Water's own path also runs in such a bath, so a barrier above water's doesn't mean that this etchant slows the step."], "members": [{"member": "Si(NH₂)₃–NH₂", "ωB97M-V": 71.3, "PBE0-D3(BJ)": 74.8, "r²SCAN-D4": 68.4, "LC-ωPBE-D3(BJ)": 79.0, "CCSD(T)": 73.7, "ωB97M-V in C-PCM": 68.8}, {"member": "Si(OH)₃–NH₂", "ωB97M-V": 38.8, "PBE0-D3(BJ)": 42.1, "r²SCAN-D4": 34.7, "LC-ωPBE-D3(BJ)": 45.6, "CCSD(T)": 41.4, "ωB97M-V in C-PCM": 27.9}], "agreement": {"margin": 4.0, "all methods": {"on_each_member's_sign": {"agree": 2, "disagree": 0}, "on_each_pair's_order": {"agree": 1, "disagree": 0}}, "PBE0-D3(BJ) against ωB97M-V": {"on_each_member's_sign": {"agree": 2, "disagree": 0}, "on_each_pair's_order": {"agree": 1, "disagree": 0}, "mean_difference": 3.4, "mean_absolute_difference_as_percent_of_the_mean_size": 6.2, "mean_absolute_difference_in_changes_between_members_as_percent_of_their_mean_size": 0.6}, "r²SCAN-D4 against ωB97M-V": {"on_each_member's_sign": {"agree": 2, "disagree": 0}, "on_each_pair's_order": {"agree": 1, "disagree": 0}, "mean_difference": -3.5, "mean_absolute_difference_as_percent_of_the_mean_size": 6.4, "mean_absolute_difference_in_changes_between_members_as_percent_of_their_mean_size": 3.7}, "LC-ωPBE-D3(BJ) against ωB97M-V": {"on_each_member's_sign": {"agree": 2, "disagree": 0}, "on_each_pair's_order": {"agree": 1, "disagree": 0}, "mean_difference": 7.25, "mean_absolute_difference_as_percent_of_the_mean_size": 13.2, "mean_absolute_difference_in_changes_between_members_as_percent_of_their_mean_size": 2.8}, "CCSD(T) against ωB97M-V": {"on_each_member's_sign": {"agree": 2, "disagree": 0}, "on_each_pair's_order": {"agree": 1, "disagree": 0}, "mean_difference": 2.5, "mean_absolute_difference_as_percent_of_the_mean_size": 4.5, "mean_absolute_difference_in_changes_between_members_as_percent_of_their_mean_size": 0.6}, "ωB97M-V in C-PCM against ωB97M-V": {"on_each_member's_sign": {"agree": 2, "disagree": 0}, "on_each_pair's_order": {"agree": 1, "disagree": 0}, "mean_difference": -6.7, "mean_absolute_difference_as_percent_of_the_mean_size": 12.2, "mean_absolute_difference_in_changes_between_members_as_percent_of_their_mean_size": 25.8}}}]}